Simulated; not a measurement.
{"material": "R-3m YOF(0001) on Fm-3m Cs₂PbCl₆(111)", "family": "junctions of semiconductors and insulators", "design": {"substrate": "Cs2PbCl6", "film": "YOF", "fit": 1}, "method": "One abrupt interface between two stoichiometric slabs in vacuum, at 0 K, with the film strained to the substrate. Indices are on the axes of each space group's standard setting. Each crystal was relaxed beforehand in r²SCAN+rVV10 in VASP. The learned potential PET-MAD ranked its faces and endings, and with D3 chose the arrangement, and but for magnetic metals and some other magnets set the film's thinning and inner displacements and each slab's far face, which DFT holds as they are. r²SCAN+rVV10 in our DFT code (PAW, 480 eV, dipole correction) relaxed up to 6 Å on each side of the interface, and the same atoms of each slab alone, for up to three pairs of endings. The values are those of the pair with the highest work of separation less the cost of its two cuts, which is the potential's less what the bare slabs gain in DFT. Band edges are those of the unstrained bulk crystals in HSE06, plus any spin–orbit shift from r²SCAN in VASP, lined up by the atoms' potentials in each slab's middle, and followed to the interface along any field there.", "check_against_measurements": {"summary": "The valence offsets were compared with published measurements on 103 pairs, whatever face was measured, and the conduction offsets on 40, many of them derived from measured gaps. They were 0.91 and 0.93 eV off (root mean square). Half of the valence offsets were within 0.38 eV, but 19 missed by over 1 eV, and the worst by 3.9 eV. Sorted afterwards, those with a face that is said to be made neutral by a partly filled plane, or with a warning of a field, did no better than predicting no change, and those with a gap of over 6 eV were about 1.2 eV off. The work and the dipole are unchecked. About a fifth of the library was added after this comparison: most of its magnets, ordered alloys and semimetals, every crystal of over 24 atoms, and those with Pr, Nd or a noble gas.", "properties": {"valence offset": {"bar": "missed, with a mean error in a change of 0.92 eV, against a bar of 0.35 and 1.76 for predicting no change", "least_change_taken_as_resolved": "0.95 eV"}, "conduction offset": {"bar": "missed, with a mean error in a change of 0.70 eV, against a bar of 0.35 and 1.42 for predicting no change", "least_change_taken_as_resolved": "0.95 eV"}}}, "known_limit": "Our DFT code often warns that a k-mesh, which is shifted off Γ, lacks the crystal's symmetry. For 107 bulk crystals with that warning, the HSE06 gaps were within 0.1 eV of VASP's. Its effect on the slabs is untested.", "warnings": ["Nothing tests how far the two crystals would react in time, or whether this interface could be grown. Other faces, endings or oxygen contents can give very different values."], "substrate": {"formula": "Cs2PbCl6", "space_group": "Fm-3m", "lattice_lengths_A": [10.377, 10.377, 10.377], "face": "(111)", "cells_in_the_ending": 1, "outer_planes_before_relaxing": "CsCl₃, Pb at 1.5 Å, CsCl₃ at 3.0 Å", "on_the_relaxed_bare_face": "each element's outermost atom lies at a depth of 0.0 Å for Cl, 0.1 Å for Cs and 1.4 Å for Pb", "hse06_gap_eV": 2.42, "r2scan_rvv10_gap_without_spin_orbit_coupling_eV": 1.59, "spin_orbit_coupling_included": true, "bare_ionisation_energy_eV": 7.84, "bare_electron_affinity_eV": 5.42}, "film": {"formula": "YOF", "space_group": "R-3m", "lattice_lengths_A": [3.786, 3.786, 18.832], "face": "(0001)", "cells_in_the_ending": 1, "outer_planes_before_relaxing": "F, Y at 1.0 Å, O at 1.6 Å", "on_the_relaxed_bare_face": "each element's outermost atom lies at a depth of 0.0 Å for F, 1.1 Å for Y and 1.7 Å for O", "note": "The lattice lengths are the unstrained crystal's, and the bare levels the strained film's.", "hse06_gap_eV": 6.66, "r2scan_rvv10_gap_without_spin_orbit_coupling_eV": 5.47, "spin_orbit_coupling_included": true, "bare_ionisation_energy_eV": 7.7, "bare_electron_affinity_eV": 1.04}, "fit": "4 cells of YOF(0001) on 1 of Cs₂PbCl₆(111), with [11-20] along [10-1], in 46.6 Å² and 108 atoms; the film is strained by −3.1% and −3.1% in the plane and +3.3% along its normal", "values": {"valence_offset_eV": 0.44, "conduction_offset_eV": 4.67, "work_of_separation_J_per_m2": 0.31, "shortest_distance_across_A": 3.22, "interface_dipole_eV": 0.3, "alignment": "staggered (type II), with the lower conduction edge in Cs₂PbCl₆ and the higher valence edge in YOF"}, "standard_errors": {}, "definitions": {"valence_offset_eV": "The film's valence edge less the substrate's.", "conduction_offset_eV": "The film's conduction edge less the substrate's.", "work_of_separation_J_per_m2": "The energy to part the interface into two relaxed slabs, with the film still strained.", "shortest_distance_across_A": "The shortest distance between an atom of the substrate and one of the film.", "interface_dipole_eV": "How far joining raises the film's levels against the substrate's, from where a common vacuum level puts them."}, "search": ["the learned potential PET-MAD, with D3's dispersion, relaxed 32 placings, and has a work of separation of 0.38 J/m² for this one", "Cs₂PbCl₆ ends, before relaxing and in one cell of its face, in CsCl₃, Pb at 1.5 Å, CsCl₃ at 3.0 Å", "YOF ends, before relaxing and in one cell of its face, in F, Y at 1.0 Å, O at 1.6 Å"], "other_endings": [], "bonding": "shortest distance across 3.22 Å (F–Cl, the film's atom first); contacts within 1.17 times their covalent radii and 0.7 Å of both atoms' shortest: F–Cs 6.4 per nm² at 3.23–3.24 Å, Y–Cs 2.1 per nm² at 3.75 Å", "structure": {"cell_A": [[7.337, 0.0, 0.0], [-3.669, 6.354, 0.0], [0.0, 0.0, 56.0]], "symbols": "Cs Cl Cl Cl Pb Cl Cl Cl Cs Cs Cl Cl Cl Pb Cl Cl Cl Cs Cs Cl Cl Cl Pb Cl Cl Cl Cs Cs Cl Cl Cl Pb Cl Cl Cl Cs F Y O O Y F F Y O O Y F F Y O O Y F F Y O O Y F F Y O O Y F F Y O O Y F F Y O O Y F F Y O O Y F F Y O O Y F F Y O O Y F F Y O O Y F F Y O O Y F", "substrate_atoms": 36, "positions_from_the_learned_potential_A": [[0.0, 4.24, 7.33], [5.52, 1.05, 7.25], [3.66, 4.27, 7.25], [1.81, 1.05, 7.25], [-0.0, 0.01, 8.69], [-1.88, 5.33, 10.18], [-0.0, 2.07, 10.18], [1.88, 5.33, 10.18], [3.67, 2.12, 10.26], [0.0, 0.0, 13.25], [1.87, 3.16, 13.27], [3.67, 0.04, 13.27], [5.47, 3.16, 13.27], [3.67, 2.12, 14.74], [5.47, 1.08, 16.21], [3.67, 4.2, 16.21], [1.87, 1.08, 16.21], [0.0, 4.24, 16.24], [3.67, 2.12, 19.24], [-1.8, 5.27, 19.27], [0.0, 2.16, 19.27], [1.8, 5.27, 19.27], [0.0, 4.24, 20.73], [1.8, 3.2, 22.2], [-0.0, 6.31, 22.2], [-1.8, 3.2, 22.2], [0.0, 0.0, 22.23], [0.0, 4.22, 25.18], [5.56, 1.0, 25.3], [3.67, 4.27, 25.3], [1.78, 1.0, 25.3], [3.67, 6.32, 26.82], [-1.82, 5.26, 28.24], [0.0, 2.1, 28.24], [1.82, 5.26, 28.24], [3.68, 2.08, 28.04], [-0.0, 2.08, 48.75], [1.83, 3.14, 47.63], [-0.0, 4.2, 47.01], [1.83, 3.14, 45.32], [3.66, 4.2, 44.71], [-0.0, 2.08, 43.6], [1.83, 1.02, 42.24], [-0.01, 2.08, 41.15], [1.83, 3.14, 40.54], [-0.01, 2.08, 38.82], [1.83, 3.14, 38.22], [-0.0, 4.2, 37.12], [1.83, 3.14, 35.73], [3.66, 4.21, 34.63], [-0.0, 2.09, 34.01], [1.82, 1.01, 32.34], [-0.0, 2.07, 31.66], [1.92, 3.09, 30.6], [3.67, 2.08, 48.75], [5.5, 3.14, 47.63], [3.66, 4.2, 47.01], [5.5, 3.14, 45.32], [-0.01, 4.2, 44.71], [3.66, 2.08, 43.6], [5.5, 1.02, 42.24], [3.66, 2.08, 41.15], [5.5, 3.14, 40.54], [3.66, 2.08, 38.82], [5.5, 3.14, 38.22], [3.66, 4.2, 37.12], [5.5, 3.14, 35.73], [-0.01, 4.2, 34.6], [3.66, 2.08, 34.05], [5.52, 1.01, 32.34], [3.66, 2.08, 31.81], [5.42, 3.09, 30.6], [-1.84, 5.26, 48.75], [-0.0, 6.31, 47.63], [1.83, 1.02, 47.01], [-0.0, 6.31, 45.32], [5.5, 1.02, 44.71], [-1.84, 5.25, 43.6], [-0.0, 4.2, 42.24], [-1.84, 5.25, 41.15], [-0.01, 6.31, 40.54], [-1.84, 5.25, 38.82], [-0.01, 6.31, 38.22], [1.83, 1.02, 37.12], [-0.0, 6.31, 35.73], [5.51, 1.01, 34.62], [-1.83, 5.25, 34.01], [-0.0, 4.2, 32.26], [-1.85, 5.26, 31.66], [3.67, 0.06, 30.6], [1.83, 5.26, 48.75], [3.66, 6.31, 47.63], [5.5, 1.02, 47.01], [3.66, 6.31, 45.32], [1.83, 1.02, 44.71], [1.83, 5.25, 43.6], [3.66, 4.2, 42.24], [1.83, 5.25, 41.15], [3.66, 6.31, 40.54], [1.83, 5.25, 38.82], [3.66, 6.31, 38.22], [5.5, 1.02, 37.12], [3.66, 6.32, 35.73], [1.82, 1.01, 34.63], [1.82, 5.25, 34.01], [3.67, 4.22, 32.34], [1.84, 5.26, 31.66], [3.67, 6.32, 30.62]], "relaxed_positions_A": [[0.0, 4.24, 7.33], [5.52, 1.05, 7.25], [3.66, 4.27, 7.25], [1.81, 1.05, 7.25], [-0.0, 0.01, 8.69], [-1.88, 5.33, 10.18], [-0.0, 2.07, 10.18], [1.88, 5.33, 10.18], [3.67, 2.12, 10.26], [0.0, 0.0, 13.25], [1.87, 3.16, 13.27], [3.67, 0.04, 13.27], [5.47, 3.16, 13.27], [3.67, 2.12, 14.74], [5.47, 1.08, 16.21], [3.67, 4.2, 16.21], [1.87, 1.08, 16.21], [0.0, 4.24, 16.24], [3.67, 2.12, 19.24], [-1.8, 5.27, 19.27], [0.0, 2.16, 19.27], [1.8, 5.27, 19.27], [0.0, 4.24, 20.73], [1.8, 3.2, 22.2], [0.0, 6.31, 22.2], [-1.8, 3.2, 22.2], [0.0, 0.0, 22.23], [-0.0, 4.22, 25.21], [5.56, 1.01, 25.27], [3.67, 4.28, 25.27], [1.78, 1.01, 25.27], [3.67, 6.33, 26.79], [-1.83, 5.27, 28.18], [-0.0, 2.09, 28.19], [1.83, 5.27, 28.18], [3.67, 2.09, 28.05], [-0.0, 2.09, 48.72], [1.83, 3.14, 47.59], [-0.0, 4.2, 46.97], [1.83, 3.14, 45.28], [3.67, 4.2, 44.67], [-0.0, 2.08, 43.57], [1.83, 1.02, 42.21], [-0.0, 2.08, 41.11], [1.83, 3.14, 40.51], [-0.0, 2.08, 38.78], [1.83, 3.14, 38.18], [-0.0, 4.2, 37.08], [1.83, 3.14, 35.71], [3.67, 4.21, 34.62], [-0.0, 2.09, 34.0], [1.82, 1.02, 32.33], [-0.0, 2.07, 31.67], [1.91, 3.1, 30.58], [3.67, 2.09, 48.72], [5.5, 3.14, 47.59], [3.67, 4.2, 46.97], [5.5, 3.14, 45.28], [-0.0, 4.2, 44.67], [3.67, 2.08, 43.57], [5.5, 1.02, 42.21], [3.67, 2.08, 41.11], [5.5, 3.14, 40.51], [3.67, 2.08, 38.78], [5.5, 3.14, 38.18], [3.67, 4.2, 37.08], [5.5, 3.14, 35.71], [-0.0, 4.2, 34.6], [3.67, 2.08, 34.04], [5.51, 1.02, 32.33], [3.67, 2.08, 31.8], [5.42, 3.09, 30.58], [-1.84, 5.26, 48.72], [-0.0, 6.32, 47.59], [1.83, 1.02, 46.97], [-0.0, 6.32, 45.28], [5.5, 1.02, 44.67], [-1.84, 5.26, 43.57], [-0.0, 4.2, 42.21], [-1.84, 5.26, 41.11], [-0.0, 6.32, 40.51], [-1.84, 5.26, 38.78], [-0.0, 6.32, 38.18], [1.83, 1.02, 37.08], [-0.0, 6.31, 35.71], [5.51, 1.02, 34.62], [-1.83, 5.26, 34.0], [-0.0, 4.2, 32.25], [-1.85, 5.26, 31.67], [3.67, 0.06, 30.58], [1.83, 5.26, 48.72], [3.67, 6.32, 47.59], [5.5, 1.02, 46.97], [3.67, 6.32, 45.28], [1.83, 1.02, 44.67], [1.83, 5.26, 43.57], [3.67, 4.2, 42.21], [1.83, 5.26, 41.11], [3.67, 6.32, 40.51], [1.83, 5.26, 38.78], [3.67, 6.32, 38.18], [5.5, 1.02, 37.08], [3.67, 6.32, 35.71], [1.82, 1.02, 34.62], [1.82, 5.26, 34.0], [3.67, 4.21, 32.33], [1.84, 5.26, 31.67], [3.67, 6.32, 30.62]], "largest_force_eV_per_A": 0.072}, "notes_on_the_results": {"warnings": ["In the slab of YOF, the elements' potentials have shifted from the bulk's by amounts that differ by 0.32 eV, and their mean places its edges."]}, "run_times": ["structure search with the learned potential PET-MAD and D3 (108 atoms): 172 s on 16 vCPUs (AMD EPYC).", "r²SCAN+rVV10 potentials and edges of a bulk crystal in our DFT code, 2 runs (6 to 9 atoms): 6 to 11 s each on 16 vCPUs (AMD EPYC).", "HSE06 band edges of a bulk crystal in our DFT code, 2 runs (6 to 9 atoms): 9 to 17 s each on 16 vCPUs (AMD EPYC, Intel Xeon).", "r²SCAN+rVV10 relaxation of a slab in our DFT code, 3 runs (36 to 108 atoms): 32 to 407 s each on 16 vCPUs (AMD EPYC).", "r²SCAN+rVV10 single point of a slab in our DFT code, 3 runs (36 to 108 atoms): 24 to 149 s each on 16 vCPUs (AMD EPYC, Intel Xeon)."]}